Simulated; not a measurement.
{"formula": "Ga4CO4", "space_group": "Cmc2_1", "property": "relaxed structure and formation energy", "method": {"name": "r²SCAN", "program": "dft", "known_error": "On oxides and halides in our tests, it missed measured formation enthalpies by 0.07 eV per atom and volumes by 1% on average. Its competing phases and elements may have used any of our builds. Put on one zero, their energies agreed within 0.13 meV per atom in nine of ten, but about one magnetic run in fifty ended in another state."}, "notes": ["A learned potential took the relaxation's first steps, and DFT finished it. No distortion of lower symmetry was looked for, except any that an order of spins or orbitals brings, so the crystal may be unstable against one.", "The hull is built from a list of measured and predicted phases of these elements, in the same method. Most of those were relaxed by a learned potential and then loosely by DFT, which in a few left the potential's cell as it was.", "A label such as Ga1 counts that element's sites, in the structure's order.", "Our list of phases has no other structure of this formula, so none was compared.", "The gap in r²SCAN is typically 20 to 30% too narrow, by our tests."], "values": {"formation_energy_eV_per_atom": -1.51, "energy_above_hull_meV_per_atom": 62, "cohesive_energy_eV_per_atom": 4.88, "band_gap_eV": 3.25, "gap_is_direct": true, "least_direct_gap_eV": 3.25, "density_g_per_cm3": 4.82, "volume_Å3_per_atom": 13.58, "magnetic_order": "none", "dimensions_of_bonding": 3, "is_polar": true, "nearest_neighbours_Å": {"Ga–O": 1.82, "Ga–C": 1.92}, "neighbours": {"Ga1 and Ga2": "3 O at 1.82 to 1.91 Å and 1 C at 1.95 to 1.98 Å [GaO₃C tetrahedron, angles 101 to 121°]", "Ga3": "3 O (1 at 1.88, 1 at 1.89 and 1 at 1.93 Å) and 1 C at 1.92 Å [GaO₃C, with angles of 84 to 131°]", "C": "4 Ga (2 at 1.92, 1 at 1.95 and 1 at 1.98 Å)", "O1": "3 Ga (1 at 1.91 and 2 at 1.93 Å)", "O2": "3 Ga (1 at 1.82 and 2 at 1.88 Å)", "O3": "3 Ga (1 at 1.88, 1 at 1.89 and 1 at 1.90 Å)"}, "shortest_distances_of_other_pairs_Å": {"Ga–Ga": 2.79}, "lowest_mixture_of_other_formulas": [{"formula": "GaO", "space_group": "Pbca", "share_of_atoms": 0.889, "formation_energy_eV_per_atom": -1.769, "structure_is_from": "our own calculations"}, {"formula": "C", "share_of_atoms": 0.111}], "energy_above_that_mixture_meV_per_atom": 62}, "structure": {"cell": {"a": 5.952, "b": 8.778, "c": 9.356}, "sites": [["Ga", "4a", 0, 0.061, 0], ["Ga", "4a", 0, 0.3967, 0.0773], ["Ga", "8b", 0.2346, 0.3302, 0.7834], ["C", "4a", 0, 0.1967, 0.1688], ["O", "4a", 0, 0.1886, 0.8351], ["O", "4a", 0, 0.436, 0.6932], ["O", "8b", 0.2436, 0.069, 0.4615]], "relaxed_in": "r²SCAN", "before_relaxation": {"source": "a guess, made by putting other elements into another crystal's structure, and relaxing or resizing it with learned potentials", "space_group": "Cmc2_1", "cell": {"a": 5.929, "b": 8.816, "c": 9.375}, "sites": [["Ga", "4a", 0, 0.0617, 0], ["Ga", "4a", 0, 0.3972, 0.0779], ["Ga", "8b", 0.2348, 0.33, 0.784], ["C", "4a", 0, 0.1974, 0.1681], ["O", "4a", 0, 0.1887, 0.8348], ["O", "4a", 0, 0.4363, 0.6938], ["O", "8b", 0.2435, 0.0688, 0.4613]]}}, "notes_on_the_results": {"notes": ["Through their 1 C and 3 O, Ga1 and Ga2 each share corners with 9 Ga (Ga–C/O–Ga 101 to 132°). Through its 1 C and 3 O, Ga3 shares an edge with 1 Ga, and corners with 7 Ga (Ga–O/C–Ga 110 to 132°).", "The formation energy is relative to α-Ga, graphite and O₂ molecules.", "The relaxed crystal is itself among the listed phases, one built by analogy with a form of Al₄CO₄.", "No moments survive from a start with parallel spins.", "The band gap is direct, at Γ."]}, "run_times": {"relaxation_and_ground_state": ["The learned potential PET-MAD, first guess at the structure, which DFT may not use (18 atoms): 14 s on 4 vCPUs (AMD EPYC).", "r²SCAN single point, 2 runs (18 atoms): 21 s (48 k-points, spin-polarised) and 26 s (180 k-points) on 4 vCPUs (AMD EPYC).", "r²SCAN relaxation (18 atoms, 48 k-points, 4 steps): 18 s on 4 vCPUs (AMD EPYC).", "r²SCAN single point with band energies (18 atoms, 48 k-points, bands at 55 k-points): 11 s on 16 vCPUs (AMD EPYC).", "r²SCAN single point with band energies, 2 runs (18 atoms, 48 k-points, bands at 10 k-points): 14 to 16 s each on 4 vCPUs (AMD EPYC).", "Together these used 10 vCPU-minutes."]}}